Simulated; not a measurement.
{"series": "Pairs of N on a site of O with a defect on a site of Hf in polar orthorhombic HfO2, at the charge +3", "what_changes": "the partner", "about": "These values are gathered from the members' own records, and the series may have further members that aren't given here. A pair of members is compared in the methods that have both. The methods disagree on it if two put it in opposite orders, each by more than any stated margin, and it's otherwise too close to tell if one is within that margin. Signs are counted likewise. A percentage is null where the mean size is within the margin. Agreement between methods doesn't show that they're right.", "quantities": [{"quantity": "the relaxation volume with the Fermi level tied to the conduction band's edge, in Å³", "methods_and_checks": ["Plane-wave PAW DFT, from supercells' stresses, with each method on its own lattice. Against measurements, and as a share of their mean size, HSE06 missed the volumes of 12 dopants in Si, Ge, GaAs and diamond by 20% on average, the pressure shifts of 16 levels in Si, Ge, GaAs and InP by 19%, and the traceless dipoles of 6 defects in Si and diamond by 26%, with every clear sign right. Most of those levels' shifts are largely the band's own. No other host was checked, and so no oxide or nitride."], "members": [{"member": "Al on a site of Hf", "HSE06": 6.9, "DD-r²SCAN": 7.4, "r²SCAN": 7.7}, {"member": "Mg on a site of Hf", "HSE06": 11.9, "DD-r²SCAN": 12.1, "r²SCAN": 12.2}, {"member": "Sc on a site of Hf", "HSE06": 11.7, "DD-r²SCAN": 12.2, "r²SCAN": 12.4}, {"member": "Si on a site of Hf", "HSE06": 2.6, "DD-r²SCAN": 3.2, "r²SCAN": 3.6}, {"member": "Ti on a site of Hf", "HSE06": 5.6, "DD-r²SCAN": 6.2, "r²SCAN": 6.7}], "agreement": {"margin": 0.7, "all methods": {"on_each_member's_sign": {"agree": 5, "disagree": 0}, "on_each_pair's_order": {"agree": 9, "disagree": 0, "too_close_to_tell": 1}}, "DD-r²SCAN against HSE06": {"on_each_member's_sign": {"agree": 5, "disagree": 0}, "on_each_pair's_order": {"agree": 9, "disagree": 0, "too_close_to_tell": 1}, "mean_difference": 0.48, "mean_absolute_difference_as_percent_of_the_mean_size": 6.2, "mean_absolute_difference_in_changes_between_members_as_percent_of_their_mean_size": 3.6}, "r²SCAN against HSE06": {"on_each_member's_sign": {"agree": 5, "disagree": 0}, "on_each_pair's_order": {"agree": 9, "disagree": 0, "too_close_to_tell": 1}, "mean_difference": 0.78, "mean_absolute_difference_as_percent_of_the_mean_size": 10.1, "mean_absolute_difference_in_changes_between_members_as_percent_of_their_mean_size": 7.7}}}]}